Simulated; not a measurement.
{"formula": "YMnNi4", "space_group": "Cmmm", "property": "Bader charges", "method": {"name": "r²SCAN, with Bader's analysis of the density", "program": "our DFT code", "known_error": "In our tests on over 100 crystals, our DFT code's and VASP's mean charges of an element differed by 0.01 e in the median, and by about 0.3 e at most, in perchlorates, where our DFT code's match a calculation with all the electrons."}, "notes": ["A Bader charge is not an oxidation state: in a salt it's usually smaller, and in an alloy it also counts how the atoms share the space.", "Our own script averages the atoms' charges, and gives any maximum of the density on a bond between two like atoms of a non-metal or metalloid to those atoms.", "Electrons between the atoms, as in an electride, count as an atom's unless the density has a maximum there.", "The remaining notes are on the crystal's structure and ground state.", "r²SCAN can give a metal moments that are too large, or that the real one lacks, and can choose the wrong order."], "values": {"mean_charges_e": {"Y": 1.71, "Mn": 0.35, "Ni": -0.52}, "mean_basin_volumes_Å3": {"Y": 14.4, "Mn": 13.1, "Ni": 14.0}}, "structure": {"cell": {"a": 4.922, "b": 8.496, "c": 3.997}, "sites": [["Y", "2a", 0, 0, 0], ["Mn", "2c", 0.5, 0, 0.5], ["Ni", "4f", 0.25, 0.25, 0.5], ["Ni", "4i", 0, 0.3259, 0]], "relaxed_in": "r²SCAN", "starting_structure": "a guess, made by putting other elements into another crystal's structure, and relaxing or resizing it with learned potentials"}, "ground_state": {"method": "r²SCAN", "program": "our DFT code", "energy_above_hull_meV_per_atom": 6, "magnetic_order": "ferromagnetic"}, "run_times": {"this_property": ["Our DFT code, r²SCAN single point with Bader charges (6 atoms, 1,100 k-points, spin-polarised): 1.8 min on 4 vCPUs (AMD EPYC)."]}}